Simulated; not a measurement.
{"series": "The 180° wall on (010), with the tetragonal pattern reversed and the polar layers in register, which is locally Pbca, moving so that the threefold oxygens pass through the cations' plane, into the next tetrahedron along c, with a vacancy of O, with a charge of +2, at (0.25, 0.75, 0.25) of the non-polar parent's cell, in a supercell of 168 sites", "what_changes": "the crystal", "about": "These values are gathered from the members' own records, and the series may have further members that aren't given here. A pair of members is compared in the methods that have both. The methods disagree on it if two put it in opposite orders, each by more than any stated margin, and it's otherwise too close to tell if one is within that margin. Signs are counted likewise. A percentage is null where the mean size is within the margin. Agreement between methods doesn't show that they're right.", "quantities": [{"quantity": "the defect's binding energy to the wall, in eV", "methods_and_checks": ["Plane-wave PAW DFT at 0 K in the DFT code. The structures are r²SCAN+rVV10's, and the other methods are single points on those, scaled to their own lattices. No measured binding energy was found. In cells of 1.5 to 2.25 times the area, those of 54 cases in wurtzites changed on average by 7% of their mean size (one more took another form), three in PbTiO₃ by 27% and nine in HfO₂ by 23%."], "members": [{"member": "HfO₂", "r²SCAN+rVV10": -0.002, "r²SCAN": -0.003, "PBEsol": -0.002, "LDA": -0.003, "HSE06": -0.005}, {"member": "Hf₀.₅Zr₀.₅O₂ (ordered, in planes that alternate along c)", "r²SCAN+rVV10": -0.002, "r²SCAN": -0.001, "PBEsol": -0.002, "LDA": -0.003, "HSE06": -0.002}, {"member": "ZrO₂", "r²SCAN+rVV10": -0.004, "r²SCAN": -0.002, "PBEsol": -0.001, "LDA": -0.006, "HSE06": -0.002}], "agreement": {"margin": 0.02, "all methods": {"on_each_member's_sign": {"agree": 0, "disagree": 0, "too_close_to_tell": 3}, "on_each_pair's_order": {"agree": 0, "disagree": 0, "too_close_to_tell": 3}}, "r²SCAN against r²SCAN+rVV10": {"on_each_member's_sign": {"agree": 0, "disagree": 0, "too_close_to_tell": 3}, "on_each_pair's_order": {"agree": 0, "disagree": 0, "too_close_to_tell": 3}, "mean_difference": 0.000667, "mean_absolute_difference_as_percent_of_the_mean_size": null, "mean_absolute_difference_in_changes_between_members_as_percent_of_their_mean_size": null}, "PBEsol against r²SCAN+rVV10": {"on_each_member's_sign": {"agree": 0, "disagree": 0, "too_close_to_tell": 3}, "on_each_pair's_order": {"agree": 0, "disagree": 0, "too_close_to_tell": 3}, "mean_difference": 0.001, "mean_absolute_difference_as_percent_of_the_mean_size": null, "mean_absolute_difference_in_changes_between_members_as_percent_of_their_mean_size": null}, "LDA against r²SCAN+rVV10": {"on_each_member's_sign": {"agree": 0, "disagree": 0, "too_close_to_tell": 3}, "on_each_pair's_order": {"agree": 0, "disagree": 0, "too_close_to_tell": 3}, "mean_difference": -0.00133, "mean_absolute_difference_as_percent_of_the_mean_size": null, "mean_absolute_difference_in_changes_between_members_as_percent_of_their_mean_size": null}, "HSE06 against r²SCAN+rVV10": {"on_each_member's_sign": {"agree": 0, "disagree": 0, "too_close_to_tell": 3}, "on_each_pair's_order": {"agree": 0, "disagree": 0, "too_close_to_tell": 3}, "mean_difference": -0.000333, "mean_absolute_difference_as_percent_of_the_mean_size": null, "mean_absolute_difference_in_changes_between_members_as_percent_of_their_mean_size": null}}}, {"quantity": "the barrier of the step through the defect, as the mean of its two directions, less the clean wall's, in eV", "methods_and_checks": ["Plane-wave PAW DFT at 0 K in the DFT code. The structures are r²SCAN+rVV10's, and the other methods are single points on those, scaled to their own lattices. These barriers are for a periodic cell, and none has been checked against a measurement. In AlN eight defects' effects on one changed by 100% of their mean size, on average, in a cell of twice the area."], "members": [{"member": "HfO₂", "note": "Switching carries the defect along, and a wall that leaves it behind wasn't calculated.", "r²SCAN+rVV10": 0.208, "r²SCAN": 0.212, "PBEsol": 0.191, "LDA": 0.181, "HSE06": 0.219}, {"member": "Hf₀.₅Zr₀.₅O₂ (ordered, in planes that alternate along c)", "note": "Switching carries the defect along, and a wall that leaves it behind wasn't calculated.", "r²SCAN+rVV10": 0.262, "r²SCAN": 0.232, "PBEsol": 0.229, "LDA": 0.271, "HSE06": 0.212}, {"member": "ZrO₂", "note": "Switching carries the defect along, and a wall that leaves it behind wasn't calculated.", "r²SCAN+rVV10": 0.277, "r²SCAN": 0.281, "PBEsol": 0.259, "LDA": 0.257, "HSE06": 0.291}], "agreement": {"margin": 0.02, "all methods": {"on_each_member's_sign": {"agree": 3, "disagree": 0}, "on_each_pair's_order": {"agree": 1, "disagree": 0, "too_close_to_tell": 2}}, "r²SCAN against r²SCAN+rVV10": {"on_each_member's_sign": {"agree": 3, "disagree": 0}, "on_each_pair's_order": {"agree": 1, "disagree": 0, "too_close_to_tell": 2}, "mean_difference": -0.00733, "mean_absolute_difference_as_percent_of_the_mean_size": 5.1, "mean_absolute_difference_in_changes_between_members_as_percent_of_their_mean_size": 49.3}, "PBEsol against r²SCAN+rVV10": {"on_each_member's_sign": {"agree": 3, "disagree": 0}, "on_each_pair's_order": {"agree": 2, "disagree": 0, "too_close_to_tell": 1}, "mean_difference": -0.0227, "mean_absolute_difference_as_percent_of_the_mean_size": 9.1, "mean_absolute_difference_in_changes_between_members_as_percent_of_their_mean_size": 23.2}, "LDA against r²SCAN+rVV10": {"on_each_member's_sign": {"agree": 3, "disagree": 0}, "on_each_pair's_order": {"agree": 2, "disagree": 0, "too_close_to_tell": 1}, "mean_difference": -0.0127, "mean_absolute_difference_as_percent_of_the_mean_size": 7.5, "mean_absolute_difference_in_changes_between_members_as_percent_of_their_mean_size": 52.2}, "HSE06 against r²SCAN+rVV10": {"on_each_member's_sign": {"agree": 3, "disagree": 0}, "on_each_pair's_order": {"agree": 1, "disagree": 0, "too_close_to_tell": 2}, "mean_difference": -0.00833, "mean_absolute_difference_as_percent_of_the_mean_size": 10.0, "mean_absolute_difference_in_changes_between_members_as_percent_of_their_mean_size": 92.8}}}, {"quantity": "the highest climb to pass the defect, in the harder direction, less the clean wall's barrier, in eV", "methods_and_checks": ["Plane-wave PAW DFT at 0 K in the DFT code. The structures are r²SCAN+rVV10's, and the other methods are single points on those, scaled to their own lattices. These barriers are for a periodic cell, and none has been checked against a measurement. In AlN eight defects' effects on one changed by 100% of their mean size, on average, in a cell of twice the area."], "members": [{"member": "HfO₂", "note": "Switching carries the defect along, and a wall that leaves it behind wasn't calculated.", "r²SCAN+rVV10": 0.306, "r²SCAN": 0.321, "PBEsol": 0.279, "LDA": 0.269, "HSE06": 0.325}, {"member": "Hf₀.₅Zr₀.₅O₂ (ordered, in planes that alternate along c)", "note": "Switching carries the defect along, and a wall that leaves it behind wasn't calculated.", "r²SCAN+rVV10": 0.374, "r²SCAN": 0.339, "PBEsol": 0.326, "LDA": 0.376, "HSE06": 0.328}, {"member": "ZrO₂", "note": "Switching carries the defect along, and a wall that leaves it behind wasn't calculated.", "r²SCAN+rVV10": 0.403, "r²SCAN": 0.394, "PBEsol": 0.358, "LDA": 0.382, "HSE06": 0.405}], "agreement": {"margin": 0.02, "all methods": {"on_each_member's_sign": {"agree": 3, "disagree": 0}, "on_each_pair's_order": {"agree": 1, "disagree": 0, "too_close_to_tell": 2}}, "r²SCAN against r²SCAN+rVV10": {"on_each_member's_sign": {"agree": 3, "disagree": 0}, "on_each_pair's_order": {"agree": 2, "disagree": 0, "too_close_to_tell": 1}, "mean_difference": -0.00967, "mean_absolute_difference_as_percent_of_the_mean_size": 5.4, "mean_absolute_difference_in_changes_between_members_as_percent_of_their_mean_size": 51.5}, "PBEsol against r²SCAN+rVV10": {"on_each_member's_sign": {"agree": 3, "disagree": 0}, "on_each_pair's_order": {"agree": 3, "disagree": 0}, "mean_difference": -0.04, "mean_absolute_difference_as_percent_of_the_mean_size": 11.1, "mean_absolute_difference_in_changes_between_members_as_percent_of_their_mean_size": 21.6}, "LDA against r²SCAN+rVV10": {"on_each_member's_sign": {"agree": 3, "disagree": 0}, "on_each_pair's_order": {"agree": 2, "disagree": 0, "too_close_to_tell": 1}, "mean_difference": -0.0187, "mean_absolute_difference_as_percent_of_the_mean_size": 5.5, "mean_absolute_difference_in_changes_between_members_as_percent_of_their_mean_size": 40.2}, "HSE06 against r²SCAN+rVV10": {"on_each_member's_sign": {"agree": 3, "disagree": 0}, "on_each_pair's_order": {"agree": 2, "disagree": 0, "too_close_to_tell": 1}, "mean_difference": -0.00833, "mean_absolute_difference_as_percent_of_the_mean_size": 6.2, "mean_absolute_difference_in_changes_between_members_as_percent_of_their_mean_size": 67.0}}}]}